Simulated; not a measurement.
{"formula": "GdAt2Br", "space_group": "C2/m", "property": "effective masses", "method": {"name": "r²SCAN+rVV10 without spin–orbit coupling or phonons, as the bare bands' conductivity masses, averaged over each edge's carriers at 300 K", "program": "The DFT code and BoltzTraP2 26.3.1", "known_error": "We have no test on magnets or on bands as narrow as its electrons', whose masses depend strongly on the functional, and whose real carriers often hop as small polarons."}, "notes": ["The layers lie in the ab plane.", "A carrier's mass is the harmonic mean over directions.", "The distance to the next band is the least at one k-point, among the states within 0.1 eV of the edge.", "Spin–orbit coupling on its heavy atoms can change the masses markedly.", "The moments are held in their order, which a real crystal may have lost at 300 K. Another order, even of nearly the same energy, can halve or double a heavy mass.", "Values are capped at 50 mₑ. A heavier mass is only rough, and the interpolation's noise can make it far too light.", "Coordinates of k are in the reciprocal axes of the conventional cell.", "The remaining notes are on the crystal's structure and ground state.", "Nearly all the compounds of At from which the hull is built are copies of like elements' compounds, so a missing competing phase is likelier than usual.", "Spin–orbit coupling, left out unless a result names it, is strong in At. In our r²SCAN tests it raised four astatides' formation energies by 0.2 eV per At atom, lowered KAtF₄'s by as much, and narrowed the astatides' gaps by up to 0.9 eV.", "The gap in r²SCAN+rVV10 is typically 20 to 30% too narrow, by our tests.", "With spin–orbit coupling a gap in r²SCAN+rVV10 is usually too narrow, so it needn't be nearer the real one than the gap without.", "r²SCAN+rVV10 can choose the wrong magnetic order, or give one to a crystal that really has none."], "caution": "Some of these results are doubtful; see the notes after them.", "values": {"electron_mass_mₑ": "over 50", "electron_masses_by_direction_mₑ": {"along b": "over 50", "along a": "over 50", "normal to the ab plane": "over 50"}, "electron_mass_within_layers_mₑ": "over 50", "electron_density_of_states_mass_mₑ": 41, "effective_density_of_conduction_states_at_300_K_per_cm3": 6.5e+21, "conduction_bottom_at": "zone-boundary point k = (0, 1, 0.5)", "distance_to_the_next_conduction_band_of_its_spin_eV": 0.02, "hole_mass_mₑ": 0.94, "hole_masses_by_direction_mₑ": {"at 2° from [101]": 0.49, "along b": 1.6, "at 4° from [10−1]": 1.9}, "hole_mass_within_layers_mₑ": 1.1, "hole_density_of_states_mass_mₑ": 1.1, "effective_density_of_valence_states_at_300_K_per_cm3": 2.7e+19, "valence_top_at": "zone-boundary point k = (0, 1, 0)", "distance_to_the_next_valence_band_of_its_spin_eV": 0.49}, "structure": {"cell": {"a": 7.646, "b": 12.847, "c": 7.488, "beta": 108.87}, "sites": [["Gd", "4g", 0, 0.1621, 0], ["At", "8j", 0.2513, 0.1659, 0.7414], ["Br", "4i", 0.2104, 0, 0.2271]], "relaxed_in": "r²SCAN+rVV10", "starting_structure": "a guess, made by putting other elements into another crystal's structure, with its cell estimated from like compounds, by learned potentials and a fit to DFT's volumes"}, "ground_state": {"method": "r²SCAN+rVV10", "program": "dft", "energy_above_hull_meV_per_atom": 24, "magnetic_order": "antiferromagnetic"}, "notes_on_the_results": {"notes": ["The conduction band comes within 0.02 eV of its bottom at the zone-boundary point k = (0, 1, 0) too.", "Electrons, whose edge lies at the zone-boundary point k = (0, 1, 0.5): 280 mₑ along b, 330 along a and 960 normal to the ab plane, with a harmonic mean of 390. Within the layers the mass runs from 280 mₑ along b to 330 along a, with a harmonic mean of 310. Their band comes within 0.02 eV of that edge at the zone-boundary point k = (0, 1, 0), where the gap counts as direct. Their density-of-states mass, with all bands and valleys, is 40.5 mₑ. At the edge's own wavevector, the next band of its spin lies 0.05 eV higher. Among the states within 0.1 eV of the edge, that vertical distance falls to about 0.02 eV.", "HSE06 puts the conduction bottom at zone-boundary point k = (0.5, 0.5, −0.5), so the electrons' masses may differ from these.", "The conduction bottom is probably gadolinium's empty 4f level, as it chiefly was in 161 of the 162 similar crystals with such heavy electrons whose edges we analysed. The electrons' masses then depend strongly on where that level falls, and in one repeat a second code's was nearly three times as heavy."]}, "run_times": {"this_property": ["r²SCAN+rVV10 single point with band energies, 5 runs (8 atoms, 5×5×5 k-mesh, spin-polarised): from 2.6 min (bands at 55 k-points) to 3.5 min (bands at 320 k-points) on 16 vCPUs (Intel Xeon), summing to 15 min.", "BoltzTraP2, band interpolation and Boltzmann transport (8 atoms, 20 bands, 509 irreducible k-points): 11 s on 4 vCPUs (AMD EPYC).", "Together these used 4.1 vCPU-hours."]}}